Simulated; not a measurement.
{"formula": "Hf2Rh5Au", "space_group": "Pbam", "property": "Bader charges", "method": {"name": "r²SCAN, with Bader's analysis of the density", "program": "our DFT code", "known_error": "In our tests on over 100 crystals, our DFT code's and VASP's mean charges of an element differed by 0.01 e in the median, and by about 0.3 e at most, in perchlorates, where our DFT code's match a calculation with all the electrons."}, "notes": ["A Bader charge is not an oxidation state: in a salt it's usually smaller, and in an alloy it also counts how the atoms share the space.", "Our own script averages the atoms' charges, and gives any maximum of the density on a bond between two like atoms of a non-metal or metalloid to those atoms.", "Electrons between the atoms, as in an electride, count as an atom's unless the density has a maximum there.", "The values leave out spin–orbit coupling."], "values": {"mean_charges_e": {"Hf": 1.81, "Rh": -0.57, "Au": -0.77}, "mean_basin_volumes_Å3": {"Hf": 11.8, "Rh": 16.2, "Au": 18.4}}, "structure": {"cell": {"a": 5.56, "b": 11.125, "c": 3.982}, "sites": [["Hf", "4g", 0.2315, 0.1304, 0], ["Rh", "2b", 0, 0, 0.5], ["Rh", "4g", 0.2422, 0.3742, 0], ["Rh", "4h", 0.012, 0.7525, 0.5], ["Au", "2d", 0, 0.5, 0.5]], "relaxed_in": "r²SCAN", "starting_structure": "a guess, made by putting other elements into another crystal's structure, and relaxing or resizing it with learned potentials"}, "ground_state": {"method": "r²SCAN", "program": "our DFT code", "energy_above_hull_meV_per_atom": 0, "magnetic_order": "none"}, "run_times": {"this_property": ["Our DFT code, r²SCAN single point with Bader charges (16 atoms, 378 k-points): 20 s on 16 vCPUs (AMD EPYC)."]}}